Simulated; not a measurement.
{"material": "I4₁/amd TiO₂(112) on I-42d ZnGeP₂(100)", "family": "junctions of semiconductors and insulators", "design": {"substrate": "ZnGeP2", "film": "TiO2 I4_1/amd", "fit": 1}, "method": "One abrupt interface between two stoichiometric slabs in vacuum, at 0 K, with the film strained to the substrate. Indices are on the axes of each space group's standard setting. Each crystal was relaxed beforehand in r²SCAN+rVV10 in VASP. The learned potential PET-MAD ranked its faces and endings, and with D3 chose the arrangement, and but for magnetic metals and some other magnets set the film's thinning and inner displacements and each slab's far face, which DFT holds as they are. r²SCAN+rVV10 in our DFT code (PAW, 480 eV, dipole correction) relaxed up to 6 Å on each side of the interface, and the same atoms of each slab alone, for up to three pairs of endings. The values are those of the pair with the highest work of separation less the cost of its two cuts, which is the potential's less what the bare slabs gain in DFT. Band edges are those of the unstrained bulk crystals in HSE06, plus any spin–orbit shift from r²SCAN in VASP, lined up by the atoms' potentials in each slab's middle, and followed to the interface along any field there.", "check_against_measurements": {"summary": "The valence offsets were compared with published measurements on 103 pairs, whatever face was measured, and the conduction offsets on 40, many of them derived from measured gaps. They were 0.91 and 0.93 eV off (root mean square). Half of the valence offsets were within 0.38 eV, but 19 missed by over 1 eV, and the worst by 3.9 eV. Sorted afterwards, those with a face that is said to be made neutral by a partly filled plane, or with a warning of a field, did no better than predicting no change, and those with a gap of over 6 eV were about 1.2 eV off. The work and the dipole are unchecked. About a fifth of the library was added after this comparison: most of its magnets, ordered alloys and semimetals, every crystal of over 24 atoms, and those with Pr, Nd or a noble gas.", "properties": {"valence offset": {"bar": "missed, with a mean error in a change of 0.92 eV, against a bar of 0.35 and 1.76 for predicting no change", "least_change_taken_as_resolved": "0.95 eV"}, "conduction offset": {"bar": "missed, with a mean error in a change of 0.70 eV, against a bar of 0.35 and 1.42 for predicting no change", "least_change_taken_as_resolved": "0.95 eV"}}}, "warnings": ["Nothing tests how far the two crystals would react in time, or whether this interface could be grown. Other faces, endings or oxygen contents can give very different values."], "caution": "Some of these results are doubtful; see the notes after them.", "substrate": {"formula": "ZnGeP2", "space_group": "I-42d", "lattice_lengths_A": [5.432, 5.432, 10.681], "face": "(100)", "cells_in_the_ending": 1, "outer_planes_before_relaxing": "P₂, Zn₂Ge₂ at 1.4 Å, P₄ at 2.7 Å (the cut goes through a plane of P₄, and leaves it partly filled, with P₂)", "on_the_relaxed_bare_face": "each element's outermost atom lies at a depth of 0.0 Å for P, 1.4 Å for Ge and 1.6 Å for Zn", "hse06_gap_eV": 1.87, "r2scan_rvv10_gap_without_spin_orbit_coupling_eV": 1.39, "spin_orbit_coupling_included": true, "bare_ionisation_energy_eV": 5.61, "bare_electron_affinity_eV": 3.74}, "film": {"formula": "TiO2", "space_group": "I4_1/amd", "lattice_lengths_A": [3.785, 3.785, 9.516], "face": "(112)", "cells_in_the_ending": 1, "outer_planes_before_relaxing": "O₂, Ti₂ at 1.0 Å, O₂ at 1.9 Å, O₂ at 2.3 Å", "on_the_relaxed_bare_face": "each element's outermost atom lies at a depth of 0.0 Å for O and 1.0 Å for Ti", "note": "The lattice lengths are the unstrained crystal's, and the bare levels the strained film's.", "hse06_gap_eV": 3.59, "r2scan_rvv10_gap_without_spin_orbit_coupling_eV": 2.48, "spin_orbit_coupling_included": false, "bare_ionisation_energy_eV": 8.76, "bare_electron_affinity_eV": 5.17}, "fit": "2 cells of TiO₂(112) on 1 of ZnGeP₂(100), with [11-1] along [010], in 58.0 Å² and 168 atoms; the film is strained by −0.2% and −0.5% in the plane and +0.5% along its normal", "values": {"valence_offset_eV": -2.52, "conduction_offset_eV": -0.8, "work_of_separation_J_per_m2": 0.67, "shortest_distance_across_A": 2.0, "interface_dipole_eV": 0.63, "alignment": "staggered (type II), with the lower conduction edge in TiO₂ and the higher valence edge in ZnGeP₂"}, "standard_errors": {}, "definitions": {"valence_offset_eV": "The film's valence edge less the substrate's.", "conduction_offset_eV": "The film's conduction edge less the substrate's.", "work_of_separation_J_per_m2": "The energy to part the interface into two relaxed slabs, with the film still strained.", "shortest_distance_across_A": "The shortest distance between an atom of the substrate and one of the film.", "interface_dipole_eV": "How far joining raises the film's levels against the substrate's, from where a common vacuum level puts them."}, "search": ["the learned potential PET-MAD, with D3's dispersion, relaxed 32 placings of 2 pairs of endings, and has a work of separation of 0.69 J/m² for this one", "ZnGeP₂ ends, before relaxing and in one cell of its face, in P₂, Zn₂Ge₂ at 1.4 Å, P₄ at 2.7 Å (the cut goes through a plane of P₄, and leaves it partly filled, with P₂)", "TiO₂ ends, before relaxing and in one cell of its face, in O₂, Ti₂ at 1.0 Å, O₂ at 1.9 Å, O₂ at 2.3 Å"], "other_endings": ["in the same DFT with ZnGeP₂ ending in ZnGe, P₄ at 1.4 Å, Zn₂Ge₂ at 2.7 Å (the cut goes through a plane of Zn₂Ge₂, and leaves it partly filled, with ZnGe), which ranks 0.18 J/m² behind: valence offset −3.17 eV, conduction offset −1.45 eV, dipole +0.67 eV and work of separation 0.59 J/m², with a bare ionisation energy of 4.92 eV for ZnGeP₂ and O–Ge nearest across (its joined cell's furthest atom, of O, moved 1.30 Å; less sure, for charge in r²SCAN's own bands, a rearranged joined cell and the start of a reaction or of mixing)"], "bonding": "shortest distance across 2.00 Å (O–Zn, the film's atom first); contacts within 1.17 times their covalent radii and 0.7 Å of both atoms' shortest: O–Zn 1.7 per nm² at 2.00 Å, Ti–P 3.4 per nm² at 2.61–2.72 Å", "structure": {"cell_A": [[5.432, 0.0, 0.0], [0.0, 10.681, 0.0], [0.0, 0.0, 57.6]], "symbols": "P P Zn Zn Ge Ge P P P P Zn Zn Ge Ge P P P P Zn Zn Ge Ge P P P P Zn Zn Ge Ge P P P P Zn Zn Ge Ge P P P P Zn Zn Ge Ge P P P P Zn Zn Ge Ge P P P P Zn Zn Ge Ge P P P P Zn Zn Ge Ge P P O O Ti Ti O O O O Ti Ti O O O O Ti Ti O O O O Ti Ti O O O O Ti Ti O O O O Ti Ti O O O O Ti Ti O O O O Ti Ti O O O O Ti Ti O O O O Ti Ti O O O O Ti Ti O O O O Ti Ti O O O O Ti Ti O O O O Ti Ti O O O O Ti Ti O O O O Ti Ti O O", "substrate_atoms": 72, "positions_from_the_learned_potential_A": [[0.94, 2.16, 6.97], [4.78, 3.75, 7.06], [2.17, 7.3, 8.69], [0.29, 0.52, 8.5], [2.77, 2.9, 8.39], [0.44, 5.46, 8.43], [1.47, 4.04, 9.94], [4.15, 6.57, 9.67], [3.93, 1.32, 9.69], [1.31, 9.34, 9.61], [5.41, 2.62, 11.06], [2.79, 5.4, 11.21], [5.35, 8.05, 11.01], [2.68, 10.64, 11.06], [4.05, 9.35, 12.41], [1.36, 1.3, 12.44], [1.3, 6.75, 12.44], [4.11, 3.99, 12.49], [2.72, 8.01, 13.8], [0.0, 0.0, 13.8], [2.72, 2.67, 13.8], [0.0, 5.34, 13.8], [1.36, 4.01, 15.14], [4.1, 6.68, 15.16], [4.05, 1.34, 15.16], [1.36, 9.35, 15.18], [0.0, 2.67, 16.52], [2.72, 5.34, 16.52], [0.0, 8.01, 16.52], [2.72, 0.0, 16.52], [4.07, 9.35, 17.85], [1.38, 1.34, 17.87], [1.34, 6.68, 17.87], [4.07, 4.01, 17.9], [2.72, 8.01, 19.23], [0.0, 0.0, 19.23], [2.72, 2.67, 19.23], [0.0, 5.34, 19.23], [1.36, 4.01, 20.57], [4.1, 6.68, 20.59], [4.05, 1.34, 20.59], [1.36, 9.35, 20.61], [0.0, 2.67, 21.95], [2.72, 5.34, 21.95], [0.0, 8.01, 21.95], [2.72, 0.0, 21.95], [4.07, 9.35, 23.28], [1.38, 1.34, 23.31], [1.34, 6.68, 23.31], [4.07, 4.01, 23.33], [2.72, 8.01, 24.66], [0.0, 0.0, 24.66], [2.72, 2.67, 24.66], [0.0, 5.34, 24.66], [1.32, 3.98, 25.97], [4.15, 6.76, 26.02], [4.06, 1.29, 26.03], [1.4, 9.36, 26.07], [0.01, 2.6, 27.4], [2.64, 5.42, 27.2], [0.09, 8.06, 27.46], [2.78, 10.63, 27.45], [4.16, 9.35, 28.9], [1.44, 1.28, 28.77], [1.3, 6.56, 28.75], [3.95, 4.06, 28.47], [3.24, 7.34, 29.77], [5.37, 0.28, 30.24], [2.59, 2.92, 29.96], [4.98, 5.52, 29.96], [0.59, 3.74, 31.23], [4.4, 2.22, 31.28], [3.84, 7.58, 50.63], [1.13, 8.77, 50.63], [5.35, 7.71, 49.64], [2.64, 8.64, 49.64], [4.51, 8.9, 48.63], [1.79, 7.45, 48.63], [2.42, 4.84, 48.38], [5.14, 6.16, 48.38], [4.08, 4.91, 47.35], [1.37, 6.1, 47.35], [3.1, 6.18, 46.38], [0.38, 4.83, 46.37], [1.03, 7.49, 45.99], [3.75, 8.86, 46.0], [2.74, 7.5, 45.03], [0.02, 8.85, 45.03], [1.74, 8.84, 44.05], [4.45, 7.53, 44.04], [5.14, 4.84, 43.66], [2.43, 6.15, 43.67], [1.43, 4.83, 42.68], [4.15, 6.18, 42.68], [0.44, 6.16, 41.7], [3.15, 4.86, 41.69], [3.84, 7.51, 41.31], [1.13, 8.82, 41.33], [0.13, 7.5, 40.34], [2.84, 8.85, 40.34], [4.56, 8.84, 39.36], [1.84, 7.53, 39.35], [2.53, 4.84, 38.97], [5.25, 6.15, 38.98], [4.25, 4.83, 37.99], [1.54, 6.18, 37.99], [3.27, 6.24, 37.09], [0.53, 4.81, 37.01], [1.15, 7.51, 36.63], [3.89, 8.87, 36.63], [2.89, 7.52, 35.72], [0.17, 8.84, 35.68], [1.81, 8.67, 34.56], [4.51, 7.68, 34.58], [5.27, 4.84, 34.37], [2.62, 6.07, 34.56], [1.66, 5.09, 33.35], [4.41, 6.11, 33.47], [0.56, 6.41, 32.58], [3.2, 5.25, 32.3], [3.84, 2.24, 50.63], [1.13, 3.43, 50.63], [5.35, 2.37, 49.64], [2.64, 3.3, 49.64], [4.51, 3.56, 48.63], [1.79, 2.11, 48.63], [2.42, 10.18, 48.38], [5.14, 0.82, 48.38], [4.08, 10.25, 47.35], [1.37, 0.76, 47.35], [3.1, 0.84, 46.38], [0.38, 10.17, 46.37], [1.03, 2.15, 45.99], [3.75, 3.52, 46.0], [2.74, 2.16, 45.03], [0.02, 3.51, 45.03], [1.74, 3.49, 44.05], [4.45, 2.19, 44.04], [5.14, 10.18, 43.66], [2.43, 0.81, 43.67], [1.43, 10.17, 42.68], [4.15, 0.84, 42.68], [0.44, 0.82, 41.7], [3.15, 10.2, 41.69], [3.84, 2.17, 41.31], [1.13, 3.48, 41.33], [0.13, 2.16, 40.34], [2.84, 3.51, 40.34], [4.56, 3.49, 39.36], [1.84, 2.19, 39.35], [2.53, 10.18, 38.97], [5.25, 0.81, 38.98], [4.25, 10.17, 37.99], [1.54, 0.84, 37.99], [3.25, 0.84, 36.98], [0.55, 10.13, 37.06], [1.19, 2.13, 36.58], [3.89, 3.52, 36.59], [2.95, 2.22, 35.6], [0.22, 3.41, 35.63], [1.87, 3.46, 34.56], [4.6, 2.18, 34.58], [5.41, 10.34, 34.5], [2.6, 0.83, 34.21], [1.75, 10.13, 33.38], [4.38, 0.56, 33.31], [0.52, 10.64, 32.1], [3.32, 9.97, 32.45]], "relaxed_positions_A": [[0.94, 2.16, 6.97], [4.78, 3.75, 7.06], [2.17, 7.3, 8.69], [0.29, 0.52, 8.5], [2.77, 2.9, 8.39], [0.44, 5.46, 8.43], [1.47, 4.04, 9.94], [4.15, 6.57, 9.67], [3.93, 1.32, 9.69], [1.31, 9.34, 9.61], [5.41, 2.62, 11.06], [2.79, 5.4, 11.21], [5.35, 8.05, 11.01], [2.68, 10.64, 11.06], [4.05, 9.35, 12.41], [1.36, 1.3, 12.44], [1.3, 6.75, 12.44], [4.11, 3.99, 12.49], [2.72, 8.01, 13.8], [0.0, 0.0, 13.8], [2.72, 2.67, 13.8], [0.0, 5.34, 13.8], [1.36, 4.01, 15.14], [4.1, 6.68, 15.16], [4.05, 1.34, 15.16], [1.36, 9.35, 15.18], [0.0, 2.67, 16.52], [2.72, 5.34, 16.52], [0.0, 8.01, 16.52], [2.72, 0.0, 16.52], [4.07, 9.35, 17.85], [1.38, 1.34, 17.87], [1.34, 6.68, 17.87], [4.07, 4.01, 17.9], [2.72, 8.01, 19.23], [0.0, 0.0, 19.23], [2.72, 2.67, 19.23], [0.0, 5.34, 19.23], [1.36, 4.01, 20.57], [4.1, 6.68, 20.59], [4.05, 1.34, 20.59], [1.36, 9.35, 20.61], [0.0, 2.67, 21.95], [2.72, 5.34, 21.95], [0.0, 8.01, 21.95], [2.72, 0.0, 21.95], [4.07, 9.35, 23.28], [1.38, 1.34, 23.31], [1.34, 6.68, 23.31], [4.07, 4.01, 23.33], [2.72, 8.01, 24.66], [0.0, 0.0, 24.66], [2.72, 2.67, 24.66], [0.0, 5.34, 24.66], [1.32, 3.98, 25.98], [4.15, 6.76, 26.03], [4.06, 1.3, 26.03], [1.4, 9.37, 26.07], [0.01, 2.61, 27.4], [2.63, 5.43, 27.21], [0.09, 8.07, 27.45], [2.78, 10.64, 27.44], [4.15, 9.35, 28.9], [1.44, 1.28, 28.77], [1.3, 6.58, 28.77], [3.94, 4.06, 28.48], [3.23, 7.37, 29.79], [5.36, 0.27, 30.22], [2.58, 2.92, 29.95], [4.96, 5.54, 29.96], [0.59, 3.74, 31.22], [4.4, 2.22, 31.28], [3.81, 7.58, 50.63], [1.09, 8.77, 50.62], [5.32, 7.71, 49.64], [2.61, 8.63, 49.64], [4.48, 8.89, 48.63], [1.76, 7.45, 48.63], [2.39, 4.84, 48.38], [5.11, 6.16, 48.38], [4.05, 4.91, 47.35], [1.33, 6.1, 47.35], [3.07, 6.18, 46.37], [0.35, 4.83, 46.37], [1.0, 7.49, 45.99], [3.72, 8.86, 45.99], [2.71, 7.5, 45.02], [-0.01, 8.85, 45.02], [1.71, 8.83, 44.05], [4.42, 7.52, 44.03], [5.11, 4.84, 43.66], [2.4, 6.15, 43.67], [1.4, 4.83, 42.68], [4.12, 6.17, 42.68], [0.41, 6.16, 41.7], [3.11, 4.85, 41.69], [3.81, 7.51, 41.31], [1.1, 8.82, 41.32], [0.09, 7.5, 40.33], [2.81, 8.85, 40.33], [4.53, 8.83, 39.36], [1.81, 7.52, 39.34], [2.5, 4.84, 38.97], [5.22, 6.15, 38.98], [4.22, 4.83, 37.99], [1.5, 6.17, 37.99], [3.25, 6.23, 37.09], [0.51, 4.81, 37.02], [1.14, 7.51, 36.63], [3.88, 8.86, 36.64], [2.87, 7.52, 35.7], [0.16, 8.85, 35.66], [1.8, 8.67, 34.56], [4.49, 7.67, 34.58], [5.24, 4.83, 34.36], [2.6, 6.06, 34.56], [1.64, 5.08, 33.34], [4.38, 6.1, 33.46], [0.55, 6.4, 32.58], [3.17, 5.25, 32.3], [3.81, 2.24, 50.63], [1.09, 3.43, 50.62], [5.32, 2.37, 49.64], [2.61, 3.29, 49.64], [4.48, 3.55, 48.63], [1.76, 2.11, 48.63], [2.39, 10.18, 48.38], [5.11, 0.82, 48.38], [4.05, 10.25, 47.35], [1.33, 0.76, 47.35], [3.07, 0.84, 46.37], [0.35, 10.17, 46.37], [1.0, 2.14, 45.99], [3.72, 3.51, 45.99], [2.71, 2.16, 45.02], [-0.01, 3.5, 45.02], [1.71, 3.49, 44.05], [4.42, 2.18, 44.03], [5.11, 10.18, 43.66], [2.4, 0.81, 43.67], [1.4, 10.17, 42.68], [4.12, 0.83, 42.68], [0.41, 0.82, 41.7], [3.11, 10.2, 41.69], [3.81, 2.17, 41.31], [1.1, 3.48, 41.32], [0.09, 2.16, 40.33], [2.81, 3.5, 40.33], [4.53, 3.49, 39.36], [1.81, 2.18, 39.34], [2.5, 10.18, 38.97], [5.22, 0.81, 38.98], [4.22, 10.17, 37.99], [1.5, 0.83, 37.99], [3.22, 0.83, 36.98], [0.52, 10.13, 37.06], [1.17, 2.13, 36.6], [3.87, 3.51, 36.6], [2.94, 2.21, 35.6], [0.21, 3.42, 35.63], [1.85, 3.45, 34.57], [4.6, 2.18, 34.6], [5.38, 10.33, 34.5], [2.59, 0.84, 34.21], [1.75, 10.14, 33.36], [4.37, 0.57, 33.3], [0.52, 10.67, 32.11], [3.32, 9.97, 32.44]], "largest_force_eV_per_A": 0.05}, "notes_on_the_results": {"known_limit": "Our DFT code often warns that a k-mesh, which is shifted off Γ, lacks the crystal's symmetry. For 107 bulk crystals with that warning, the HSE06 gaps were within 0.1 eV of VASP's. Its effect on the slabs is untested. ", "warnings": ["ZnGeP₂'s bare levels, and so the dipole, are those of its partly filled plane, and may be far from a real surface's. So may the line-up, where the crystals hardly bond."]}, "run_times": ["structure search with the learned potential PET-MAD and D3 (168 atoms): 589 s on 16 vCPUs (AMD EPYC).", "r²SCAN+rVV10 potentials and edges of a bulk crystal in our DFT code, 2 runs (6 to 8 atoms): 5 to 7 s each on 16 vCPUs (AMD EPYC, Intel Xeon).", "HSE06 band edges of a bulk crystal in our DFT code, 2 runs (6 to 8 atoms): 8 to 21 s each on 16 vCPUs (AMD EPYC).", "r²SCAN+rVV10 relaxation of a slab in our DFT code, 5 runs (72 to 168 atoms): 56 to 809 s each on 16 vCPUs (AMD EPYC, Intel Xeon).", "r²SCAN+rVV10 single point of a slab in our DFT code, 5 runs (72 to 168 atoms): 29 to 185 s each on 16 vCPUs (AMD EPYC, Intel Xeon)."]}